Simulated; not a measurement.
{"material": "F-43m InP(110) on R-3m BaTiF₆(01-12)", "family": "junctions of semiconductors and insulators", "design": {"substrate": "BaTiF6", "film": "InP", "fit": 1}, "method": "One abrupt interface between two stoichiometric slabs in vacuum, at 0 K, with the film strained to the substrate. Indices are on the axes of each space group's standard setting. Each crystal was relaxed beforehand in r²SCAN+rVV10 in VASP. The learned potential PET-MAD ranked its faces and endings, and with D3 chose the arrangement, and but for magnetic metals and some other magnets set the film's thinning and inner displacements and each slab's far face, which DFT holds as they are. r²SCAN+rVV10 in our DFT code (PAW, 480 eV, dipole correction) relaxed up to 6 Å on each side of the interface, and the same atoms of each slab alone, for up to three pairs of endings. The values are those of the pair with the highest work of separation less the cost of its two cuts, which is the potential's less what the bare slabs gain in DFT. Band edges are those of the unstrained bulk crystals in HSE06, plus any spin–orbit shift from r²SCAN in VASP, lined up by the atoms' potentials in each slab's middle, and followed to the interface along any field there.", "check_against_measurements": {"summary": "The valence offsets were compared with published measurements on 103 pairs, whatever face was measured, and the conduction offsets on 40, many of them derived from measured gaps. They were 0.91 and 0.93 eV off (root mean square). Half of the valence offsets were within 0.38 eV, but 19 missed by over 1 eV, and the worst by 3.9 eV. Sorted afterwards, those with a face that is said to be made neutral by a partly filled plane, or with a warning of a field, did no better than predicting no change, and those with a gap of over 6 eV were about 1.2 eV off. The work and the dipole are unchecked. About a fifth of the library was added after this comparison: most of its magnets, ordered alloys and semimetals, every crystal of over 24 atoms, and those with Pr, Nd or a noble gas.", "properties": {"valence offset": {"bar": "missed, with a mean error in a change of 0.92 eV, against a bar of 0.35 and 1.76 for predicting no change", "least_change_taken_as_resolved": "0.95 eV"}, "conduction offset": {"bar": "missed, with a mean error in a change of 0.70 eV, against a bar of 0.35 and 1.42 for predicting no change", "least_change_taken_as_resolved": "0.95 eV"}}}, "known_limit": "Our DFT code often warns that a k-mesh, which is shifted off Γ, lacks the crystal's symmetry. For 107 bulk crystals with that warning, the HSE06 gaps were within 0.1 eV of VASP's. Its effect on the slabs is untested.", "warnings": ["Nothing tests how far the two crystals would react in time, or whether this interface could be grown. Other faces, endings or oxygen contents can give very different values."], "substrate": {"formula": "BaTiF6", "space_group": "R-3m", "lattice_lengths_A": [7.346, 7.346, 7.177], "face": "(01-12)", "cells_in_the_ending": 1, "outer_planes_before_relaxing": "F, F₂ at 1.1 Å, BaTi at 1.7 Å, F₂ at 2.3 Å", "on_the_relaxed_bare_face": "each element's outermost atom lies at a depth of 0.0 Å for F, 1.6 Å for Ti and 1.9 Å for Ba", "hse06_gap_eV": 6.64, "r2scan_rvv10_gap_without_spin_orbit_coupling_eV": 4.98, "spin_orbit_coupling_included": true, "bare_ionisation_energy_eV": 10.26, "bare_electron_affinity_eV": 3.63}, "film": {"formula": "InP", "space_group": "F-43m", "lattice_lengths_A": [5.886, 5.886, 5.886], "face": "(110)", "cells_in_the_ending": 1, "outer_planes_before_relaxing": "InP, InP at 2.1 Å", "on_the_relaxed_bare_face": "each element's outermost atom lies at a depth of 0.0 Å for P and 0.7 Å for In", "note": "The lattice lengths are the unstrained crystal's, and the bare levels the strained film's.", "hse06_gap_eV": 1.38, "r2scan_rvv10_gap_without_spin_orbit_coupling_eV": 1.06, "spin_orbit_coupling_included": true, "bare_ionisation_energy_eV": 5.57, "bare_electron_affinity_eV": 4.19}, "fit": "3 cells of InP(110) on 2 of BaTiF₆(01-12), with [1-1-2] along [2-1-10], in 71.5 Å² and 162 atoms; the film is strained by +1.9% and −4.5% in the plane and +0.9% along its normal", "values": {"valence_offset_eV": 5.31, "conduction_offset_eV": 0.05, "work_of_separation_J_per_m2": 0.37, "shortest_distance_across_A": 2.27, "interface_dipole_eV": 0.62, "alignment": "between types I and II, as the two conduction edges are nearly level"}, "standard_errors": {}, "definitions": {"valence_offset_eV": "The film's valence edge less the substrate's.", "conduction_offset_eV": "The film's conduction edge less the substrate's.", "work_of_separation_J_per_m2": "The energy to part the interface into two relaxed slabs, with the film still strained.", "shortest_distance_across_A": "The shortest distance between an atom of the substrate and one of the film.", "interface_dipole_eV": "How far joining raises the film's levels against the substrate's, from where a common vacuum level puts them."}, "search": ["the learned potential PET-MAD, with D3's dispersion, relaxed 32 placings, and has a work of separation of 0.45 J/m² for this one", "BaTiF₆ ends, before relaxing and in one cell of its face, in F, F₂ at 1.1 Å, BaTi at 1.7 Å, F₂ at 2.3 Å", "InP ends, before relaxing and in one cell of its face, in InP, InP at 2.1 Å"], "other_endings": [], "bonding": "shortest distance across 2.27 Å (In–F, the film's atom first); contacts within 1.17 times their covalent radii and 0.7 Å of both atoms' shortest: In–F 1.4 per nm² at 2.27 Å, P–Ba 2.8 per nm² at 3.61–3.69 Å, In–Ba 1.4 per nm² at 4.10 Å", "structure": {"cell_A": [[0.0, 7.346, 0.0], [-9.738, 0.0, 0.0], [0.0, 0.0, 56.0]], "symbols": "F F F Ba Ti F F F F F F Ba Ti F F F F F F Ba Ti F F F F F F Ba Ti F F F F F F Ba Ti F F F F F F Ba Ti F F F F F F Ba Ti F F F F F F Ba Ti F F F F F F Ba Ti F F F F F F Ba Ti F F F F F F Ba Ti F F F F F F Ba Ti F F F In P In P In P In P In P In P In P In P In P In P In P In P In P In P In P In P In P In P In P In P In P In P In P In P In P In P In P In P In P In P In P In P In P", "substrate_atoms": 96, "positions_from_the_learned_potential_A": [[-1.77, 0.0, 7.03], [-4.71, 1.45, 8.13], [-4.71, 5.89, 8.13], [-3.32, 3.67, 8.94], [-0.91, 0.0, 8.59], [-2.15, 6.06, 9.34], [-2.15, 1.28, 9.34], [-0.95, 3.67, 10.15], [-0.16, 0.0, 10.37], [-3.92, 4.95, 11.29], [-3.92, 2.39, 11.29], [-2.67, 0.0, 11.77], [-0.26, 3.67, 11.92], [-1.46, 2.39, 12.49], [-1.47, 4.96, 12.49], [-0.33, 0.0, 13.3], [-4.38, 3.67, 13.62], [-3.24, 1.29, 14.4], [-3.24, 6.05, 14.4], [-2.02, 3.67, 15.02], [-4.45, 0.0, 15.02], [-0.79, 6.05, 15.64], [-0.79, 1.29, 15.64], [-4.52, 3.67, 16.43], [-3.7, 0.0, 16.74], [-2.57, 4.97, 17.53], [-2.57, 2.38, 17.53], [-1.34, 0.0, 18.15], [-3.78, 3.67, 18.15], [-0.12, 2.38, 18.76], [-0.12, 4.97, 18.76], [-3.85, 0.0, 19.55], [-3.03, 3.67, 19.87], [-1.94, 1.3, 20.7], [-1.92, 6.07, 20.73], [-0.64, 3.64, 21.24], [-3.14, 0.0, 21.26], [-4.31, 6.04, 21.95], [-4.42, 1.25, 21.85], [-3.24, 3.56, 22.74], [-2.47, 0.14, 23.05], [-1.28, 5.03, 23.43], [-1.11, 2.55, 23.86], [-4.98, 0.05, 24.25], [-2.41, 3.8, 24.37], [-3.31, 2.42, 25.17], [-3.49, 5.26, 24.79], [-1.34, 4.4, 25.87], [-6.64, 0.0, 7.03], [-9.58, 1.45, 8.13], [-9.58, 5.89, 8.13], [-8.19, 3.67, 8.94], [-5.78, 0.0, 8.59], [-7.02, 6.06, 9.34], [-7.02, 1.28, 9.34], [-5.82, 3.67, 10.15], [-5.03, 0.0, 10.37], [-8.79, 4.95, 11.29], [-8.78, 2.39, 11.29], [-7.54, 0.0, 11.77], [-5.13, 3.67, 11.92], [-6.33, 2.39, 12.49], [-6.33, 4.96, 12.49], [-5.2, 0.0, 13.3], [-9.25, 3.67, 13.62], [-8.11, 1.29, 14.4], [-8.11, 6.05, 14.4], [-6.88, 3.67, 15.02], [-9.32, 0.0, 15.02], [-5.66, 6.05, 15.64], [-5.66, 1.29, 15.64], [-9.39, 3.67, 16.43], [-8.57, 0.0, 16.74], [-7.44, 4.97, 17.53], [-7.44, 2.38, 17.53], [-6.21, 0.0, 18.15], [-8.65, 3.67, 18.15], [-4.98, 2.38, 18.76], [-4.98, 4.97, 18.76], [-8.72, 0.0, 19.55], [-7.9, 3.67, 19.87], [-6.83, 1.32, 20.72], [-6.73, 6.1, 20.69], [-5.55, 3.67, 21.26], [-8.0, 7.34, 21.26], [-9.13, 5.99, 21.85], [-9.24, 1.22, 21.93], [-7.91, 3.64, 22.77], [-7.29, 7.3, 23.04], [-6.14, 4.96, 24.28], [-5.94, 2.47, 23.95], [-0.12, 7.26, 24.31], [-7.37, 3.58, 24.56], [-8.36, 2.01, 24.81], [-8.6, 4.86, 25.0], [-6.95, 3.24, 26.41], [-1.46, 3.99, 48.29], [-0.59, 1.75, 48.97], [-1.25, 0.68, 46.72], [-0.5, 5.58, 46.61], [-1.24, 4.33, 44.5], [-0.51, 1.89, 44.56], [-1.24, 0.69, 42.44], [-0.5, 5.59, 42.44], [-1.24, 4.36, 40.34], [-0.5, 1.92, 40.34], [-1.24, 0.69, 38.24], [-0.5, 5.59, 38.24], [-1.24, 4.36, 36.14], [-0.5, 1.92, 36.14], [-1.24, 0.69, 34.04], [-0.5, 5.59, 34.04], [-1.19, 4.34, 31.91], [-0.51, 1.87, 31.93], [-1.19, 0.62, 29.76], [-0.51, 5.51, 29.75], [-1.52, 3.92, 28.0], [-0.55, 1.65, 27.56], [-4.7, 6.44, 48.29], [-3.84, 4.2, 48.97], [-4.49, 3.13, 46.72], [-3.75, 0.68, 46.61], [-4.49, 6.78, 44.5], [-3.76, 4.34, 44.56], [-4.48, 3.13, 42.44], [-3.74, 0.69, 42.44], [-4.48, 6.81, 40.34], [-3.74, 4.37, 40.34], [-4.48, 3.13, 38.24], [-3.74, 0.69, 38.24], [-4.48, 6.81, 36.14], [-3.74, 4.37, 36.14], [-4.48, 3.13, 34.04], [-3.74, 0.69, 34.04], [-4.51, 6.78, 31.99], [-3.71, 4.36, 31.99], [-4.54, 3.15, 29.9], [-3.7, 0.74, 29.97], [-4.67, 6.5, 28.32], [-3.96, 4.22, 27.72], [-7.95, 1.54, 48.29], [-7.08, 6.65, 48.97], [-7.74, 5.58, 46.72], [-6.99, 3.13, 46.61], [-7.73, 1.89, 44.5], [-7.0, 6.78, 44.56], [-7.73, 5.58, 42.44], [-6.99, 3.14, 42.44], [-7.73, 1.91, 40.34], [-6.99, 6.81, 40.34], [-7.73, 5.58, 38.24], [-6.99, 3.14, 38.24], [-7.73, 1.91, 36.14], [-6.99, 6.81, 36.14], [-7.73, 5.58, 34.04], [-6.99, 3.14, 34.04], [-7.75, 1.9, 31.95], [-7.02, 6.79, 31.89], [-7.74, 5.66, 29.65], [-7.03, 3.21, 29.91], [-7.8, 1.85, 27.93], [-6.97, 6.85, 27.47]], "relaxed_positions_A": [[-1.77, 0.0, 7.03], [-4.71, 1.45, 8.13], [-4.71, 5.89, 8.13], [-3.32, 3.67, 8.94], [-0.91, 0.0, 8.59], [-2.15, 6.06, 9.34], [-2.15, 1.28, 9.34], [-0.95, 3.67, 10.15], [-0.16, 0.0, 10.37], [-3.92, 4.95, 11.29], [-3.92, 2.39, 11.29], [-2.67, 0.0, 11.77], [-0.26, 3.67, 11.92], [-1.46, 2.39, 12.49], [-1.47, 4.96, 12.49], [-0.33, 0.0, 13.3], [-4.38, 3.67, 13.62], [-3.24, 1.29, 14.4], [-3.24, 6.05, 14.4], [-2.02, 3.67, 15.02], [-4.45, 0.0, 15.02], [-0.79, 6.05, 15.64], [-0.79, 1.29, 15.64], [-4.52, 3.67, 16.43], [-3.7, 0.0, 16.74], [-2.57, 4.97, 17.53], [-2.57, 2.38, 17.53], [-1.34, 0.0, 18.15], [-3.78, 3.67, 18.15], [-0.12, 2.38, 18.76], [-0.12, 4.97, 18.76], [-3.85, 0.0, 19.55], [-3.03, 3.67, 19.87], [-1.94, 1.3, 20.66], [-1.91, 6.08, 20.7], [-0.64, 3.63, 21.27], [-3.13, 0.01, 21.27], [-4.3, 6.05, 21.94], [-4.41, 1.25, 21.83], [-3.2, 3.56, 22.68], [-2.45, 0.16, 23.04], [-1.29, 5.06, 23.39], [-1.08, 2.57, 23.82], [-4.99, 0.06, 24.3], [-2.4, 3.82, 24.35], [-3.31, 2.4, 25.07], [-3.52, 5.25, 24.71], [-1.34, 4.43, 25.81], [-6.64, 0.0, 7.03], [-9.58, 1.45, 8.13], [-9.58, 5.89, 8.13], [-8.19, 3.67, 8.94], [-5.78, 0.0, 8.59], [-7.02, 6.06, 9.34], [-7.02, 1.28, 9.34], [-5.82, 3.67, 10.15], [-5.03, 0.0, 10.37], [-8.79, 4.95, 11.29], [-8.78, 2.39, 11.29], [-7.54, 0.0, 11.77], [-5.13, 3.67, 11.92], [-6.33, 2.39, 12.49], [-6.33, 4.96, 12.49], [-5.2, 0.0, 13.3], [-9.25, 3.67, 13.62], [-8.11, 1.29, 14.4], [-8.11, 6.05, 14.4], [-6.88, 3.67, 15.02], [-9.32, 0.0, 15.02], [-5.66, 6.05, 15.64], [-5.66, 1.29, 15.64], [-9.39, 3.67, 16.43], [-8.57, 0.0, 16.74], [-7.44, 4.97, 17.53], [-7.44, 2.38, 17.53], [-6.21, 0.0, 18.15], [-8.65, 3.67, 18.15], [-4.98, 2.38, 18.76], [-4.98, 4.97, 18.76], [-8.72, 0.0, 19.55], [-7.9, 3.67, 19.87], [-6.83, 1.33, 20.69], [-6.72, 6.1, 20.66], [-5.55, 3.68, 21.33], [-7.99, 7.34, 21.26], [-9.11, 5.98, 21.83], [-9.25, 1.2, 21.91], [-7.93, 3.6, 22.71], [-7.27, 7.32, 23.02], [-6.16, 4.96, 24.1], [-5.93, 2.48, 23.89], [-0.12, 7.26, 24.35], [-7.37, 3.58, 24.52], [-8.34, 2.0, 24.73], [-8.61, 4.87, 24.9], [-6.96, 3.3, 26.33], [-1.46, 3.99, 48.25], [-0.6, 1.76, 48.92], [-1.26, 0.68, 46.68], [-0.51, 5.58, 46.57], [-1.25, 4.34, 44.46], [-0.52, 1.89, 44.52], [-1.25, 0.69, 42.4], [-0.51, 5.59, 42.4], [-1.25, 4.36, 40.3], [-0.51, 1.92, 40.3], [-1.25, 0.69, 38.2], [-0.51, 5.59, 38.2], [-1.25, 4.36, 36.1], [-0.51, 1.92, 36.1], [-1.25, 0.69, 34.0], [-0.51, 5.59, 34.0], [-1.2, 4.35, 31.89], [-0.53, 1.87, 31.87], [-1.2, 0.64, 29.71], [-0.51, 5.52, 29.72], [-1.54, 3.93, 28.01], [-0.57, 1.66, 27.48], [-4.71, 6.44, 48.25], [-3.85, 4.2, 48.92], [-4.5, 3.13, 46.68], [-3.76, 0.69, 46.57], [-4.5, 6.79, 44.46], [-3.76, 4.34, 44.52], [-4.49, 3.14, 42.4], [-3.75, 0.69, 42.4], [-4.49, 6.81, 40.3], [-3.75, 4.37, 40.3], [-4.49, 3.14, 38.2], [-3.75, 0.69, 38.2], [-4.49, 6.81, 36.1], [-3.75, 4.37, 36.1], [-4.49, 3.14, 34.0], [-3.75, 0.69, 34.0], [-4.52, 6.78, 31.96], [-3.72, 4.36, 31.93], [-4.55, 3.14, 29.85], [-3.72, 0.72, 29.91], [-4.67, 6.47, 28.27], [-3.99, 4.17, 27.63], [-7.96, 1.55, 48.25], [-7.09, 6.65, 48.92], [-7.75, 5.58, 46.68], [-7.0, 3.14, 46.57], [-7.74, 1.89, 44.46], [-7.01, 6.79, 44.52], [-7.74, 5.59, 42.4], [-7.0, 3.14, 42.4], [-7.74, 1.91, 40.3], [-7.0, 6.82, 40.3], [-7.74, 5.59, 38.2], [-7.0, 3.14, 38.2], [-7.74, 1.91, 36.1], [-7.0, 6.82, 36.1], [-7.74, 5.59, 34.0], [-7.0, 3.14, 34.0], [-7.76, 1.9, 31.93], [-7.03, 6.79, 31.83], [-7.74, 5.67, 29.59], [-7.05, 3.21, 29.86], [-7.83, 1.82, 27.93], [-6.98, 6.85, 27.36]], "largest_force_eV_per_A": 0.041}, "run_times": ["structure search with the learned potential PET-MAD and D3 (162 atoms): 473 s on 16 vCPUs (AMD EPYC).", "r²SCAN+rVV10 potentials and edges of a bulk crystal in our DFT code, 2 runs (2 to 8 atoms): 5 to 13 s each on 16 vCPUs (AMD EPYC, Intel Xeon).", "HSE06 band edges of a bulk crystal in our DFT code, 2 runs (2 to 8 atoms): 7 to 19 s each on 16 vCPUs (AMD EPYC, Intel Xeon).", "r²SCAN+rVV10 relaxation of a slab in our DFT code, 3 runs (66 to 162 atoms): 58 to 501 s each on 16 vCPUs (AMD EPYC).", "r²SCAN+rVV10 single point of a slab in our DFT code, 3 runs (66 to 162 atoms): 28 to 152 s each on 16 vCPUs (AMD EPYC)."]}